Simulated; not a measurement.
{"title": "Fe dissolved in V₂AlC", "series": ["Fe in conducting carbides, between the sites", "Fe in conducting carbides, on a metal's site", "Fe in conducting carbides, on a non-metal's site", "Guests in V₂AlC, between the sites", "Guests in V₂AlC, on the Al site", "Guests in V₂AlC, on the C site", "Guests in V₂AlC, on the V site"], "method": "Plane-wave PAW DFT in our DFT code, in a neutral periodic cell of the ideal crystal, of fixed size, at 0 K, with no zero-point energy or spin–orbit coupling. The learned potential PET-OMat-S 1.0 proposed starting structures, and gives none of the values. r²SCAN relaxed them with quicker settings: a 2×2×2 k-mesh, a smearing of 0.2 eV, coarser grids, larger cores for a host's late metals, and plane waves that fade out around 390 eV. r²SCAN's energies are single points at those structures, on a 6×6×5 mesh (interpolated from a coarser one) with that cutoff at 510 eV and a search for lower electronic and magnetic states, and are extrapolated from a smearing of 0.1 eV to none. PBEsol, RPBE and optB86b-vdW gave single points on the coarse mesh, with spin only where r²SCAN has moments and with those structures stretched to each one's own lattice, and take r²SCAN's correction for the mesh.", "definitions": "A solution energy is that of putting one guest atom in the crystal, and is positive where that costs energy. The guest comes from body-centred cubic Fe, whose atoms' moments, in μB, are 2.6 in r²SCAN, 2.1 in PBEsol, 2.2 in RPBE and 2.1 in optB86b-vdW. A removed host atom joins its own pure element (body-centred cubic V; face-centred cubic Al; diamond), so energies for different sites aren't for one equilibrium. A relaxation volume is by how much the defect would swell the crystal at a fixed shape (which the bulk modulus also assumes), from the cell's pressure. The strain energy is roughly what that swelling would take off the solution energy, and hasn't been taken off.", "known_errors": "These solution energies haven't been checked against measurements. In tests, a final mesh 1.6 times as dense moved 9 solution energies by 0.03 eV on average (0.9% of their size, and 0.06 eV at most). Cells of twice the size moved 15 solution energies by 0.05 eV on average (1.4% of their size, and 0.19 eV at most). VASP in our DFT code's place moved 9 solution energies by 0.01 eV on average (0.3% of their size, and 0.03 eV at most).", "host": {"name": "V₂AlC", "structure": "layered MAX phase", "space_group": "P6_3/mmc (194)", "r²SCAN lattice constants, Å": [2.886, 2.886, 13.119], "r²SCAN bulk modulus, GPa": 185, "supercell": "128 sites, at least 11.54 Å from their images", "formation energy, eV per atom": {"r²SCAN": -0.62, "PBEsol": -0.58, "RPBE": -0.56, "optB86b-vdW": -0.57}}, "sites": {"on the V site": {"solution energy, eV": {"against pure V": {"r²SCAN": 1.58, "PBEsol": 1.32, "RPBE": 1.35, "optB86b-vdW": 1.32}}, "agreement": "r²SCAN, PBEsol, RPBE and optB86b-vdW put it from 1.32 to 1.58 eV, a spread of 16% of r²SCAN's value.", "in r²SCAN": {"guest's nearest atoms' distances, Å": {"C": [2.02, 2.02, 2.02]}, "guest's moment, μB": 2.43, "relaxation volume, Å³": -0.8, "guest's moment in the other methods, μB": {"PBEsol": 1.08, "RPBE": 1.75, "optB86b-vdW": 1.3}, "those distances in the perfect crystal, Å": {"C": [2.01, 2.01, 2.01]}, "guest's distance from the site, Å": 0.03, "largest move of a host atom, Å": 0.02, "strain energy of the fixed cell, eV": 0.0, "atoms around the guest (x y z from it, Å)": "C 1.45 0.84 -1.14; C -1.45 0.83 -1.14; C 0.00 -1.67 -1.14; Al -1.42 -0.82 2.12; Al 0.00 1.65 2.12; Al 1.43 -0.82 2.12; V 1.43 -0.83 -2.26; V 0.00 1.65 -2.26; V -1.43 -0.83 -2.26; V 1.44 2.49 -0.03; V 2.88 0.01 -0.03; V -1.44 2.49 -0.03; V 1.43 -2.49 -0.03; V -1.43 -2.49 -0.03; V -2.88 0.01 -0.03"}}, "on the Al site": {"solution energy, eV": {"against pure Al": {"r²SCAN": 1.08, "PBEsol": 1.17, "RPBE": 0.99, "optB86b-vdW": 1.12}}, "agreement": "r²SCAN, PBEsol, RPBE and optB86b-vdW put it from 0.99 to 1.17 eV, a spread of 17% of r²SCAN's value.", "in r²SCAN": {"guest's nearest atoms' distances, Å": {"V": [2.72, 2.72, 2.72, 2.72, 2.72, 2.72], "Al": [2.82, 2.82, 2.82, 2.82, 2.83, 2.83]}, "guest's moment, μB": 2.85, "relaxation volume, Å³": -1.0, "those distances in the perfect crystal, Å": {"V": [2.72, 2.72, 2.72, 2.72, 2.72, 2.72], "Al": [2.89, 2.89, 2.89, 2.89, 2.89, 2.89]}, "guest's distance from the site, Å": 0.0, "largest move of a host atom, Å": 0.06, "strain energy of the fixed cell, eV": 0.0, "atoms around the guest (x y z from it, Å)": "V 0.00 -1.65 -2.16; V 0.00 -1.65 2.16; V 1.43 0.83 2.16; V 1.43 0.83 -2.16; V -1.43 0.83 -2.16; V -1.43 0.83 2.16; Al 1.41 -2.45 0.00; Al 2.82 0.01 0.00; Al -1.41 -2.45 0.00; Al 1.41 2.45 0.00; Al -1.42 2.44 0.00; Al -2.83 0.01 0.00"}}, "on the C site": {"solution energy, eV": {"against pure C": {"r²SCAN": 5.2, "PBEsol": 4.53, "RPBE": 4.42, "optB86b-vdW": 4.45}}, "agreement": "r²SCAN, PBEsol, RPBE and optB86b-vdW put it from 4.42 to 5.20 eV, a spread of 15% of r²SCAN's value.", "in r²SCAN": {"guest's nearest atoms' distances, Å": {"V": [2.05, 2.05, 2.05]}, "guest's moment, μB": 0.0, "relaxation volume, Å³": 12.0, "those distances in the perfect crystal, Å": {"V": [2.01, 2.01, 2.01, 2.01, 2.01, 2.01]}, "guest's distance from the site, Å": 1.08, "largest move of a host atom, Å": 0.39, "strain energy of the fixed cell, eV": 0.06, "atoms around the guest (x y z from it, Å)": "V -1.77 -1.02 0.14; V 0.00 2.04 0.14; V 1.77 -1.02 0.14; V 1.40 0.81 -2.15; V -1.41 0.81 -2.15; V 0.00 -1.63 -2.15; Al -1.42 0.83 2.18; Al 0.00 -1.64 2.18; Al 1.43 0.82 2.18; C -2.92 0.01 -1.09; C -1.45 -2.53 -1.09; C -1.46 2.53 -1.09; C 1.46 -2.53 -1.09; C 1.47 2.53 -1.09; C 2.92 0.01 -1.09; V -2.88 1.67 0.03; V 0.00 -3.33 0.03; V 2.89 1.67 0.03"}}, "added, as an interstitial": {"solution energy, eV": {"r²SCAN": 3.12, "PBEsol": 2.9, "RPBE": 2.81, "optB86b-vdW": 2.77}, "agreement": "r²SCAN, PBEsol, RPBE and optB86b-vdW put it from 2.77 to 3.12 eV, a spread of 11% of r²SCAN's value.", "in r²SCAN": {"form": "The guest lies off the sites, 1.7 Å from the nearest.", "guest's nearest atoms' distances, Å": {"Al": [2.17, 2.17, 2.18], "V": [2.45, 2.45, 2.45]}, "guest's moment, μB": 1.96, "relaxation volume, Å³": 12.9, "atoms around the guest (x y z from it, Å)": "Al 0.01 -2.13 -0.42; Al -1.84 1.07 -0.42; Al 1.85 1.07 -0.42; V 1.45 -0.83 1.79; V 0.00 1.67 1.79; V -1.44 -0.83 1.80; C 0.00 0.00 2.94; V -1.43 -0.82 -2.47; V 1.43 -0.82 -2.47; V 0.00 1.65 -2.47; Al -2.88 -1.66 -0.35; Al 2.89 -1.66 -0.35; Al 0.00 3.33 -0.35", "strain energy of the fixed cell, eV": 0.06}}}, "run_times": ["r²SCAN relaxation of the perfect supercell, in our DFT code (128 atoms): 65 s on 16 vCPUs (AMD EPYC).", "r²SCAN single points at the full cutoff, on the fine mesh with a search for lower electronic states, and on the coarse mesh, in our DFT code (128 atoms): 933 s on 32 vCPUs (AMD EPYC).", "single points in PBEsol, RPBE, optB86b-vdW, in our DFT code (128 atoms): 156 s on 8 vCPUs (AMD EPYC).", "relaxations of a reference crystal or molecule in each functional, in our DFT code, 10 runs (1 to 8 atoms): 5 to 65 s each on 8 vCPUs (AMD EPYC, Intel Xeon).", "a search for single sites' forms with the learned potential PET-OMat-S 1.0, which only proposes structures, 3 runs (128 atoms): 73 to 164 s each on 4 vCPUs (AMD EPYC).", "r²SCAN relaxations of one site, in our DFT code, 3 runs (128 atoms): 313 to 1,609 s each on 8 vCPUs (AMD EPYC 9755, Intel Xeon 6975P-C).", "r²SCAN single points at the full cutoff, on the fine mesh with a search for lower electronic states, and on the coarse mesh, in our DFT code, 8 runs (128 to 129 atoms): 33 to 41 s each on one H100.", "single points in PBEsol, RPBE, optB86b-vdW, in our DFT code, 4 runs (128 to 129 atoms): 15 to 109 s each on one H100.", "a search for forms and paths with the learned potential PET-OMat-S 1.0, which only proposes structures (129 atoms): 756 s on 8 vCPUs (Intel Xeon).", "a stretch of the search for the lowest path, which is many r²SCAN relaxations and elastic bands, in our DFT code (129 atoms): 1,147 s on one H100."]}